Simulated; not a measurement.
{"property": "nucleation of a metal on a surface: a small cluster, flat against heaped", "metal": "Sn", "atoms": 2, "substrate": "bare TiN(100)", "series": ["Sn clusters on bare TiN(100), by the number of atoms", "Clusters of 2 atoms on bare TiN(100), by the metal", "Clusters of 2 Sn atoms, by the substrate"], "slab": "The slab was cut from the bulk crystal, with 4 atomic layers. The lowest 2 are held at the bulk's places. Its cell has 104 atoms. ", "method": "Plane-wave PAW DFT, with a dipole correction, a 3×3 k-mesh and 0.15 eV of Gaussian smearing, from which the energies are extrapolated to none. r²SCAN+rVV10 (cutoff 510 eV) chose the structures. RPBE (510 eV) and PBEsol (510 eV) relaxed those again wherever they give a value, with no wider search. All are on r²SCAN+rVV10's lattice. In the DFT code each final energy had a search for lower electronic states with collinear spins, which doesn't try every magnetic order. There is no spin–orbit, zero-point or thermal term, and no vibrations were calculated. The free atom is in each method's lowest state, which needn't be the real atom's.", "search": "The learned potentials PET-MAD-S v1.6.0 and PET-OMat-S v1.0.0 (with D3) and a third one relaxed 350 random, grown and altered starts, and any that split or came within 4.3 Å of its periodic image was dropped. r²SCAN+rVV10 at 450 eV on a 2×2 k-mesh shifted off Γ began to relax 9 of their low structures, and went on with 3, of which 2 had the full settings. A potential also chose some of the relaxations' steps, but every structure here ends on DFT's own forces (at most 0.06 eV/Å, or 0.08 in the other relaxed methods).", "definitions": "A cluster is heaped if an atom sits on top of others, or stands over 1.2 Å above one and clearly further from the slab, so an upright one counts. Any other is called flat, and can be tilted, puckered or even three-dimensional. Either may be a saddle. One under which a bond of the slab has parted counts apart, as reacted. Reactions, alloying and defects weren't searched for. But for their difference, the energies are of the lower of flat and heaped, and a positive binding is a gain.", "known_errors": "This method missed our own marks against measurements. In r²SCAN+rVV10, dimers' binding on metals had a median error of 47% (0.09 eV; always guessing the measured median gives 34%), too strong in 6 of 14, with the right sign in 10 of 11 changes over 0.1 eV. Lone atoms' binding, nearly all on metals, had a median error of 26% (0.53 eV; always guessing the measured median gives 15%), too strong in 21 of 26, with the right sign in 48 of 62 changes over 0.1 eV. Whether the flat cluster of six is the lower gave the observed wetting in 50 of 59 pairs, and wrongly said 'wets' in 9 and 'does not wet' in 0, while guessing that metals alone are wetted gets 50. No nitride, silica or passivated face was among these. A search of twice the effort from another seed, on 25 random pairs of this sort, ended over 0.1 eV lower for 8 of 129 structures and as much higher for 1 (by at most 1.2 eV, or 11% of that one's binding against free atoms). It found 6 forms that the first hadn't, and missed 3. With a denser mesh (and a metal one layer thicker) or a wider sheet, the binding per atom of 12 clusters of four against free atoms moved by at most 0.09 eV (2%). Heaped less flat moved by at most 0.11 eV (10% of its mean size), but for one case whose new search missed the lowest heap, by 2.0 eV.", "doubts": ["Some of these results are doubtful; see the notes after them."], "energies_eV": {"binding per atom, against lone adatoms": {"r²SCAN+rVV10": 0.2, "RPBE": 0.25, "PBEsol": 0.29}, "binding of the last atom, against a lone adatom": {"r²SCAN+rVV10": 0.39, "RPBE": 0.5, "PBEsol": 0.58}, "binding per atom, against free atoms": {"r²SCAN+rVV10": 3.21, "RPBE": 2.35, "PBEsol": 3.29}}, "agreement_on_the_sign": {"binding per atom, against lone adatoms": "all 3 methods agree"}, "forms_not_found": {"heaped": "Of the heaped structures that r²SCAN+rVV10 followed, 2 became flat."}, "structures_in_r²SCAN+rVV10": {"surface_cell_ang": [[10.77, 0.0], [0.0, 10.77]], "flat": {"shape": "a line", "raised_atoms": 0, "distances_between_neighbours_ang": [2.98], "each_atom's_nearest_in_the_slab_ang": ["N 2.21", "N 2.21"], "heights_over_the_clean_slab's_highest_atom_but_H_ang": [2.15, 2.15], "largest_move_of_a_slab_atom_but_H_ang": 0.12, "bader_charge_e": -0.05, "atoms'_Hirshfeld_moments_muB": [0.0, 0.0], "moment_of_the_cell_muB": 0.0, "work_function_eV": 3.45, "binding_within_the_cluster_lifted_off_and_frozen_eV": 2.4, "binding_of_that_frozen_cluster_to_the_slab_eV": 4.01, "distance_to_its_periodic_image_ang": 8.5, "atoms_from_its_middle_ang": ["Sn 1.24 -0.83 0.00", "Sn -1.24 0.83 0.00"], "nearest_slab_atoms_ang": ["N 1.24 -0.82 -2.21", "N -1.23 0.82 -2.21", "Ti 0.89 1.31 -2.22", "Ti -0.88 -1.32 -2.22", "Ti -1.66 2.95 -2.26", "Ti 1.67 -2.96 -2.26", "Ti -3.38 0.40 -2.26", "Ti 3.38 -0.40 -2.27"]}}, "lone_adatom": {"binding_against_the_free_atom_eV": {"r²SCAN+rVV10": 3.01, "RPBE": 2.1, "PBEsol": 3.0}, "in_r²SCAN+rVV10": {"each_atom's_nearest_in_the_slab_ang": ["N 2.18"], "heights_over_the_clean_slab's_highest_atom_but_H_ang": [2.06], "largest_move_of_a_slab_atom_but_H_ang": 0.12, "bader_charge_e": -0.22, "atoms'_Hirshfeld_moments_muB": [0.0], "moment_of_the_cell_muB": 0.0, "work_function_eV": 3.44}}, "free_atom's_unpaired_electrons": {"r²SCAN+rVV10": 2.0, "RPBE": 2.0, "PBEsol": 2.0}, "clean_slab_in_r²SCAN+rVV10": {"work_function_eV": 2.77}, "notes_on_the_results": {"doubts": ["The program questioned the state or energy of the free atom in PBEsol (fractionally_occupied_shell)."]}, "run_times": ["relaxations with a learned potential, and not DFT, 3 runs (105 to 106 atoms): 3 to 10 s each on one shared H100.", "search for a cluster's structures on the learned potential PET-MAD-S v1.6.0, 2 runs (105 to 106 atoms): 220 to 287 s each on 8 vCPUs (AMD EPYC, Intel Xeon).", "search for a cluster's structures on the learned potential PET-OMat-S v1.0.0, 2 runs (105 to 106 atoms): 162 to 426 s each on 8 vCPUs (AMD EPYC).", "r²SCAN+rVV10 points of a first look at a cluster, in the DFT code, 2 runs (105 to 106 atoms): 151 to 182 s each on 8 vCPUs (AMD EPYC 9755).", "r²SCAN+rVV10 points of a first look at a cluster (first steps chosen on PET-MAD-S v1.6.0, corrected to them), in the DFT code, 3 runs (105 to 106 atoms): 173 to 207 s each on 8 vCPUs (AMD EPYC 9755).", "r²SCAN+rVV10 points of a first look at a cluster (first steps chosen on PET-OMat-S v1.0.0, corrected to them), in the DFT code, 8 runs (105 to 106 atoms): 162 to 238 s each on 8 vCPUs (AMD EPYC 9755).", "r²SCAN+rVV10 points that relax a cluster (first steps chosen on PET-OMat-S v1.0.0, corrected to them), in the DFT code (106 atoms): 1,313 s on 8 vCPUs (Intel Xeon).", "r²SCAN+rVV10 points that relax a cluster, with the search for lower states (first steps chosen on PET-OMat-S v1.0.0, corrected to them), in the DFT code (106 atoms): 509 s on 32 vCPUs (Intel Xeon).", "r²SCAN+rVV10 points that relax a cluster, with the search for lower states (first steps chosen on PET-MAD-S v1.6.0, corrected to them), in the DFT code, 2 runs (105 to 106 atoms): 812 to 1,489 s each on 32 vCPUs (AMD EPYC 9755).", "r²SCAN+rVV10 points that relax a cluster, with the search for lower states, in the DFT code (106 atoms): 722 s on 32 vCPUs (AMD EPYC 9755).", "RPBE points that relax a cluster, with the search for lower states (first steps chosen on PET-OMat-S v1.0.0, corrected to them), in the DFT code (106 atoms): 487 s on 32 vCPUs (AMD EPYC 9755).", "PBEsol points that relax a cluster, with the search for lower states (first steps chosen on PET-OMat-S v1.0.0, corrected to them), in the DFT code (106 atoms): 303 s on 32 vCPUs (Intel Xeon).", "r²SCAN+rVV10 single points of a cluster lifted off its slab, with the search for lower states, in the DFT code (2 atoms): 67 s on 8 vCPUs (AMD EPYC 9755).", "r²SCAN+rVV10 relaxation of a clean slab (104 atoms): 848 s on 16 vCPUs (AMD EPYC).", "test of whether clusters break a slab's bonds, on the learned potential PET-MAD-S v1.6.0 (108 atoms): 72 s on 4 vCPUs (Intel Xeon).", "test of whether clusters break a slab's bonds, on the learned potential PET-OMat-S v1.0.0 (108 atoms): 73 s on 4 vCPUs (Intel Xeon).", "drawing of a cluster's random starts, 14 runs (105 to 110 atoms): 3 to 5 s each on 4 vCPUs (AMD EPYC, Intel Xeon).", "RPBE relaxation of a clean slab, 2 runs (104 atoms): 47 to 375 s each on 16 vCPUs (AMD EPYC).", "RPBE points that relax a cluster, with the search for lower states (first steps chosen on PET-MAD-S v1.6.0, corrected to them), in the DFT code (105 atoms): 525 s on 32 vCPUs (AMD EPYC 9755).", "PBEsol relaxation of a clean slab, 2 runs (104 atoms): 39 to 333 s each on 16 vCPUs (AMD EPYC).", "PBEsol points that relax a cluster, with the search for lower states (first steps chosen on PET-MAD-S v1.6.0, corrected to them), in the DFT code (105 atoms): 388 s on 32 vCPUs (Intel Xeon).", "r²SCAN+rVV10 single point of a clean slab, with the search for lower states, in the DFT code (104 atoms): 805 s on 16 vCPUs (AMD EPYC).", "r²SCAN+rVV10 states of a free atom in the DFT code (1 atoms): 259 s on 8 vCPUs (AMD EPYC).", "RPBE single point of a clean slab, with the search for lower states, in the DFT code (104 atoms): 346 s on 16 vCPUs (AMD EPYC).", "RPBE states of a free atom in the DFT code (1 atoms): 86 s on 8 vCPUs (AMD EPYC).", "PBEsol single point of a clean slab, with the search for lower states, in the DFT code (104 atoms): 349 s on 16 vCPUs (AMD EPYC).", "PBEsol states of a free atom in the DFT code (1 atoms): 78 s on 8 vCPUs (AMD EPYC)."]}